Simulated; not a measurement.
{"reaction": "SnCl4 + AlH3 → SnHCl3 + AlH2Cl", "what": "Exchange of ligands in the gas: Cl on Sn changes places with H on the Al of AlH3.", "about": "One reaction of two uncharged molecules in the gas. The first is a precursor for atomic layer or chemical vapour deposition, a fragment of one or the product of its earlier exchanges, and the other a co-reactant, etchant, by-product or radical that it may meet. Such reactions run where doses overlap, and are only analogues of those on a surface. The reaction was listed by rule, so the same pair may react faster in another way, and its molecules may never have been made. Each is taken as a monomer, though some, such as BH3 and many of Al's, dimerise. Formulas show which atoms are joined, and no multiple bonds.", "method": {"program": "PySCF 2.15.1, in Gaussian basis sets with density fitting. Elements beyond Kr have scalar-relativistic core potentials, and lighter ones no relativity.", "search": "The learned potential OrbMol-v2 searched each molecule's shapes, conformers and spins. It sought the path from random guesses with the bonds half made, and by drawing the free molecules together, and followed each saddle down on both sides. Isomers of one complex are taken to interconvert freely.", "structures": "The lowest few forms of each molecule and the lowest path's saddles were relaxed in ωB97X-D3(BJ), in def2-TZVP with def2-SVP on C and H. So were that path's intermediates, and the reactants' complex and the deepest one where the potential binds them by over 34 kJ/mol, in one whole spin. That functional also gave the harmonic vibrations (by finite differences), the dipoles, the Mayer bond orders and the Hirshfeld charges, whose free atoms are spherical, spin-restricted Hartree–Fock ones.", "energies": "Single points on those structures in def2-TZVPD, with no counterpoise correction. ωB97M-V is the main method, and each molecule has the spin that is lowest in it. Open shells are unrestricted, and so is a singlet saddle, pair's complex or molecule with a partly filled d shell, where ωB97X-D3(BJ) finds that lower. Those states were tested for stability only in that functional, from which the others start. The d⁰ molecules of Cr, Ru and Os were tested too, unless a doubt says otherwise, but are taken as open shells only where all four functionals prefer that by 8 kJ/mol or more, since exact exchange favours it. Other singlet molecules are restricted and untested. r²SCAN has no exact exchange, and usually puts barriers too low. Spin–orbit coupling is left out, but for the levels of free O, OH and halogen atoms, which are from separate first-order PBE0 runs in our DFT code.", "CCSD(T)": "On restricted Hartree–Fock orbitals with a frozen core, in def2-TZVPP, plus MP2's change on going to def2-QZVPP. It isn't extrapolated to a complete basis. Transition metals' outer s and p shells, and the d shells of Ga to Br and In to I, are correlated in these valence bases with no counterpoise correction, which overbinds their saddles and complexes (by up to 26 kJ/mol, or 39%, in a few tests in MP2).", "thermal_terms": "Ideal gases at 1 bar, of rigid rotors with unscaled harmonic vibrations, each in one conformer. The entropy of modes under about 100 cm⁻¹ is damped by Grimme's formula. All the methods share these terms.", "rates": "Transition-state theory from the free reactants over each saddle, with Eckart's tunnelling. That is in series with their meeting, as hard spheres 5 Å across, and with the products' parting, by detailed balance with such a meeting (or for a single product, with its falling apart at kT/h). They're forward rates, in the limit of high pressure, with any complex in a steady state. An error of 10 kJ/mol changes one eightfold at 300 °C. The shared entropies' error can be tenfold too, and isn't in the spread."}, "known_errors": ["Against measurements on small molecules, ωB97M-V missed three of our five marks. Its reaction enthalpies are off by 7 kJ/mol on average (8%) in 27 cases with no transition metal, which passed, and by 20 (24%) in 14 with one, which missed. Its 16 rates of abstraction are off threefold on average, which passed. Its 12 other rates are off twentyfold, and their changes between like cases by 106%, which missed. The worst are its only two of transition metals: Ti(NMe2)4 with NH3 is ten million times too slow, for no known reason, and Fe(CO)4 with H2, which changes spin, 20,000 times too fast. Its 20 activation energies are off by 7 kJ/mol (42%), which missed. In that order CCSD(T), which lacks that Ti case, is off by 6%, 16%, elevenfold, eightfold and 21%. Four more cases have no calculated rate. Nearly all the rates are of silanes and germanes, and none is of Mo, W, Ru, Rh or Ir, nor of an exchange between centres, a silylation, an addition to an oxo or a transfer of O.", "In 47 random cases with a rate, most of them small, a separate search from other random starts gave one over ten times higher in 1 (2%), by 300,000 times, and over ten times lower in 2.", "DFT refines only the potential's lowest saddle for a stage, unless that fails. "], "molecules": {"SnCl4": {"spin": "singlet", "reacting_bonds": ["Sn–Cl 2.28 Å, order 1.04"], "charges_e": ["Sn +0.56"], "dipole_D": 0.02, "symmetry_number": 12}, "AlH3": {"spin": "singlet", "reacting_bonds": ["Al–H 1.59 Å, order 0.95"], "charges_e": ["Al +0.49"], "dipole_D": 0.0, "symmetry_number": 6}, "SnHCl3": {"spin": "singlet", "reacting_bonds": ["Sn–H 1.69 Å, order 0.91"], "charges_e": ["Sn +0.55"], "dipole_D": 2.09, "symmetry_number": 3}, "AlH2Cl": {"spin": "singlet", "reacting_bonds": ["Al–Cl 2.10 Å, order 1.18"], "charges_e": ["Al +0.52"], "dipole_D": 1.3, "symmetry_number": 2}}, "reaction_enthalpy_at_298_K_kJ_mol": {"ωB97M-V": -95.5, "PW6B95-D3(BJ)": -94.0, "PBE0-D3(BJ)": -94.3, "r²SCAN-D4": -96.4, "CCSD(T)": -92.9, "range": "3.5 kJ/mol, 4% of their mean size", "signs": "agree"}, "of_which_zero_point_kJ_mol": 4.8, "reaction_entropy_at_298_K_J_mol_K": 26.0, "ωB97M-V_reaction_free_energy_at_1_bar_kJ_mol": {"100 °C": -105.5, "200 °C": -108.4, "300 °C": -111.4, "400 °C": -114.5}, "paths": [{"whole_spin": "singlet", "tries": 64, "path": "The lowest found. A lower one may exist.", "stages": [{"no_barrier": "On the potential the free reactants can fall together into the products' complex with no barrier. ωB97X-D3(BJ) single points at 19 places on that approach, from +1 to -104 kJ/mol over those molecules in their lowest spins, show none over 4 kJ/mol, though one between two of them wouldn't show, and that functional and basis tend to bind more than ωB97M-V does."}], "lowest_complexes_found": [{"what": "the products' complex", "enthalpy_over_the_free_reactants_at_298_K_kJ_mol": {"ωB97M-V": -141.6, "PW6B95-D3(BJ)": -142.9, "PBE0-D3(BJ)": -143.4, "r²SCAN-D4": -145.0, "range": "3.4 kJ/mol, 2% of their mean size", "signs": "agree"}, "entropy_at_298_K_J_mol_K": -122.1, "parting": ["Sn–Cl 2.93 Å, order 0.29", "Al–H 3.69 Å, order 0.00"], "forming": ["Sn–H 1.68 Å, order 0.91", "Al–Cl 2.18 Å, order 0.87"], "other_bonds_between_the_two": ["Cl–Al 2.39 Å, order 0.50"], "charge_on_the_first_reactants_atoms_e": -0.01}]}], "rates": {"no_saddle": "The methods enter only by the reaction's free energy, so their agreement says nothing of the rate's error.", "°C": [100, 200, 300, 400], "log10_rate_constant_cm3_per_molecule_and_s": {"hard spheres": [-9.4, -9.3, -9.3, -9.2]}, "ωB97M-V_log10_chance_per_collision": [0.0, 0.0, 0.0, 0.0], "ωB97M-V_limited_at_300_°C_by": "the reactants' meeting, so this is only a ceiling, and the need to line up can make the real rate far lower"}, "run_times": ["search over shapes, conformers and spins, with the learned potential OrbMol-v2, 4 runs (4 to 5 atoms): 13 to 18 s each on 4 vCPUs (AMD EPYC, Intel Xeon).", "ωB97X-D3(BJ) relaxations and vibrations, and single points in four functionals, in PySCF, 2 runs (5 atoms): 115 to 148 s each on 8 vCPUs (Intel Xeon).", "ωB97X-D3(BJ) relaxations and vibrations, and single points in four functionals, in PySCF, 2 runs (4 atoms): 15 to 25 s each on 4 vCPUs (AMD EPYC).", "search for a reaction's path, with the learned potential OrbMol-v2 (9 atoms): 216 s on 16 vCPUs (AMD EPYC).", "ωB97X-D3(BJ) single points along a path, in PySCF (9 atoms): 280 s on 8 vCPUs (AMD EPYC).", "ωB97X-D3(BJ) relaxation of a complex, its vibrations, and single points in four functionals, in PySCF (9 atoms): 709 s on 8 vCPUs (AMD EPYC).", "CCSD(T) in a triple-zeta basis, and MP2 in that and a quadruple-zeta one, in PySCF, 2 runs (5 atoms): 93 to 290 s each on 8 vCPUs (AMD EPYC).", "CCSD(T) in a triple-zeta basis, and MP2 in that and a quadruple-zeta one, in PySCF, 2 runs (4 atoms): 7 to 17 s each on 4 vCPUs (AMD EPYC)."]}